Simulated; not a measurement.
{"material": "Pm-3m SrMg(110) on F-43m InAs(110)", "family": "metals on semiconductors and insulators", "design": {"substrate": "InAs", "film": "SrMg", "fit": 1}, "method": "One abrupt interface between two stoichiometric slabs in vacuum, at 0 K, with the film strained to the substrate. Each crystal was relaxed beforehand in r²SCAN+rVV10 in VASP. The learned potential PET-MAD ranked its faces and endings, and with D3 chose the arrangement, and but for a ferromagnet set the film's thinning and inner displacements and each slab's far face, which DFT holds as they are. r²SCAN+rVV10 in our DFT code (PAW, 480 eV, dipole correction) relaxed up to 6 Å on each side of the interface, and the same atoms of each slab alone, for up to three pairs of endings. The values are those of the pair with the highest work of separation less what its two cuts cost in the potential. Band edges are those of the unstrained bulk crystals in HSE06, plus any spin–orbit shift from r²SCAN in VASP, lined up by the atoms' potentials in each slab's middle, and followed to the interface along any field there.", "check_against_measurements": {"summary": "The barriers were compared with published measurements on 249 pairs, whatever face was measured and with a pair's two barriers related by its measured gap, and were 0.45 eV off for electrons and 0.53 for holes (root mean square), with the largest misses on wide gaps. Their differences between two substrates under one metal beat predicting none, though for electrons only narrowly without the gaps of over 5 eV, but those between two metals on one substrate didn't: they were 0.44 eV off against 0.38, though 70% of those measured at 0.2 eV or more had the right sign. The works were compared with those of 62 pairs, mostly from liquid drops on ceramics or glass and then raised by 28% (the median by which the solid metals' calculated surface energies exceed their liquids' measured surface tensions), and were 0.76 J/m² too high on average, most of all on nitrides, SiC and diamond, and their differences were worse than predicting none (1.04 against 0.54 J/m²). The dipole is unchecked. Where two metals' barriers were calculated to differ by 0.65 eV or more, the measured difference was typically a third of that, so a ranking of metals is the calculation's, and may not hold in real contacts. The 25 electron barriers that were calculated at 0.6 eV or less, with 1.5 eV or more for holes, were 0.5 eV too low on average. About a fifth of the library was added after this comparison: most of its magnets, ordered alloys and semimetals, every crystal of over 24 atoms, and those with Pr, Nd or a noble gas. Eleven electron barriers with those metals, seven of them Cr's, were then 0.77 eV off, or 0.43 without Cr on BN, which was 2.2 eV too low. Three more were stopped unfinished.", "properties": {"electron barrier": {"bar": "missed, with an error in a change of substrate of 0.63 eV, against a bar of 0.40 and 1.31 for predicting no change", "least_change_taken_as_resolved": "0.65 eV"}, "hole barrier": {"bar": "missed, with an error in a change of substrate of 0.80 eV, against a bar of 0.40 and 1.71 for predicting no change", "least_change_taken_as_resolved": "0.8 eV"}}, "failed": {"a barrier's change between two metals on one substrate": "an error of 0.44 eV, against a bar of 0.40 and 0.38 for predicting no change", "work of separation": "an error in a change of 1.04 J/m², against a bar of 0.45 and 0.54 for predicting no change"}}, "known_limit": "Against measurements of liquid metals on crystals with a gap, this method's works of separation did worse than predicting no change. They are those of ideal, clean faces, and can be many times the measured ones, above all on diamond, SiC and nitrides. Our DFT code often warns that a k-mesh, which is shifted off Γ, lacks the crystal's symmetry. For 107 bulk crystals with that warning, the HSE06 gaps were within 0.1 eV of VASP's. Its effect on the slabs is untested.", "warnings": ["Nothing tests whether the two crystals would react, or whether this interface could be grown. Other faces, endings or oxygen contents can give very different values."], "caution": "Some of these results are doubtful; see the notes after them.", "substrate": {"formula": "InAs", "space_group": "F-43m", "lattice_lengths_A": [6.088, 6.088, 6.088], "face": "(110)", "cells_in_the_ending": 1, "outer_planes_before_relaxing": "InAs, InAs at 2.2 Å", "hse06_gap_eV": 0.29, "spin_orbit_coupling_included": true, "bare_ionisation_energy_eV": 5.13, "bare_electron_affinity_eV": 4.84}, "film": {"formula": "SrMg", "space_group": "Pm-3m", "lattice_lengths_A": [4.179, 4.179, 4.179], "face": "(110)", "cells_in_the_ending": 1, "outer_planes_before_relaxing": "SrMg, SrMg at 3.0 Å", "bare_work_function_eV": 2.83}, "fit": "1 cell of SrMg(110) on 1 of InAs(110), with [001] along [1-10], in 26.2 Å² and 30 atoms; the film is strained by +3.0% and +3.0% in the plane and −1.7% along its normal", "values": {"electron_barrier_eV": -0.46, "hole_barrier_eV": 0.75, "work_of_separation_J_per_m2": 1.69, "shortest_distance_across_A": 2.79, "interface_dipole_eV": -1.55}, "standard_errors": {"electron_barrier_eV": 0.46, "hole_barrier_eV": 0.46}, "definitions": {"electron_barrier_eV": "The substrate's conduction edge less the Fermi level.", "hole_barrier_eV": "The Fermi level less the substrate's valence edge.", "work_of_separation_J_per_m2": "The energy to part the interface into two relaxed slabs, with the film still strained.", "shortest_distance_across_A": "The shortest distance between an atom of the substrate and one of the film.", "interface_dipole_eV": "How far joining raises the film's levels against the substrate's, from where a common vacuum level puts them.", "standard_errors": "Rough allowances for tied endings, a field in a slab or charge in r²SCAN's bands. They aren't statistical, and leave out the method's own error."}, "search": ["the learned potential PET-MAD, with D3's dispersion, relaxed 32 placings, and has a work of separation of 1.72 J/m² for this one", "InAs ends, before relaxing and in one cell of its face, in InAs, InAs at 2.2 Å", "SrMg ends, before relaxing and in one cell of its face, in SrMg, SrMg at 3.0 Å"], "other_endings": [], "bonding": "shortest distance across 2.79 Å (Mg–As, the film's atom first); contacts within 1.17 times their covalent radii and 0.7 Å of both atoms' shortest: Mg–As 3.8 per nm² at 2.79 Å, Mg–In 7.6 per nm² at 3.09 Å, Sr–As 7.6 per nm² at 3.13 Å, Sr–In 7.6 per nm² at 3.44–3.56 Å", "structure": {"cell_A": [[4.305, 0.0, 0.0], [0.0, 6.088, 0.0], [0.0, 0.0, 46.08]], "symbols": "In As In As In As In As In As In As In As In As In As In As In As Sr Mg Sr Mg Sr Mg Sr Mg", "substrate_atoms": 22, "positions_from_the_learned_potential_A": [[0.0, 0.43, 7.52], [2.16, 1.72, 6.79], [2.16, 3.03, 9.1], [0.01, 4.55, 9.22], [0.0, 0.02, 11.37], [2.16, 1.55, 11.31], [2.15, 3.04, 13.49], [0.0, 4.57, 13.49], [4.3, 6.09, 15.64], [2.15, 1.52, 15.64], [2.15, 3.04, 17.79], [4.3, 4.57, 17.79], [0.0, 0.0, 19.95], [2.15, 1.52, 19.95], [2.15, 3.04, 22.1], [0.0, 4.57, 22.1], [4.3, 6.09, 24.24], [2.15, 1.51, 24.24], [2.15, 3.06, 26.34], [4.3, 4.58, 26.43], [4.3, 5.99, 28.66], [2.15, 1.64, 28.58], [4.3, 5.65, 39.29], [2.14, 2.61, 39.14], [4.3, 2.61, 36.36], [2.15, 5.66, 36.44], [4.3, 5.62, 33.55], [2.15, 2.52, 33.32], [4.3, 3.03, 30.33], [2.15, 0.06, 30.84]], "relaxed_positions_A": [[0.0, 0.43, 7.52], [2.16, 1.72, 6.79], [2.16, 3.03, 9.1], [0.01, 4.55, 9.22], [0.0, 0.02, 11.37], [2.16, 1.55, 11.31], [2.15, 3.04, 13.49], [0.0, 4.57, 13.49], [4.3, 6.09, 15.64], [2.15, 1.52, 15.64], [2.15, 3.04, 17.79], [4.3, 4.57, 17.79], [0.0, 0.0, 19.95], [2.15, 1.52, 19.95], [2.15, 3.04, 22.1], [0.0, 4.57, 22.1], [4.3, 6.09, 24.25], [2.15, 1.52, 24.24], [2.15, 3.06, 26.37], [4.3, 4.59, 26.42], [4.3, 5.97, 28.69], [2.15, 1.64, 28.6], [4.3, 5.67, 39.32], [2.14, 2.62, 39.17], [4.3, 2.63, 36.39], [2.15, 5.68, 36.47], [4.3, 5.58, 33.61], [2.15, 2.43, 33.34], [4.3, 3.0, 30.41], [2.15, 0.06, 30.9]], "largest_force_eV_per_A": 0.013}, "notes_on_the_results": {"warnings": ["r²SCAN all but closes InAs's gap, so its edges are less sure.", "The Fermi level has reached r²SCAN's own conduction band, whose carriers hold it back, so the barriers are less sure. The edges are read just behind the relaxed atoms.", "A negative barrier's size isn't reliable, since the edges were corrected after the charge had settled, and the k-mesh misses the band's extremum. It means that there is little or no barrier, and that the other is about the gap."]}, "run_times": ["structure search with the learned potential PET-MAD and D3 (30 atoms): 77 s on 16 vCPUs (AMD EPYC).", "r²SCAN+rVV10 potentials and edges of a bulk crystal in our DFT code (2 atoms): 4 s on 16 vCPUs (AMD EPYC).", "HSE06 band edges of a bulk crystal in our DFT code (2 atoms): 6 s on 16 vCPUs (AMD EPYC).", "r²SCAN+rVV10 relaxation of a slab in our DFT code, 2 runs (22 to 30 atoms): 32 to 48 s each on 16 vCPUs (AMD EPYC).", "r²SCAN+rVV10 single point of a slab in our DFT code, 3 runs (8 to 30 atoms): 7 to 85 s each on 16 vCPUs (AMD EPYC, Intel Xeon).", "r²SCAN+rVV10 relaxation of a slab in our DFT code (8 atoms): 21 s on 16 vCPUs (Intel Xeon)."]}